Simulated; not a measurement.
{"property": "cleavage with guests", "host": "Mo", "host_structure": "bcc", "plane": "(1 0 0)", "guest": "Ir on Mo sites", "coverage": "2.52 per nm², which is 1 in 4 of the plane's own cells", "series": ["The cleavage of bcc Mo on (1 0 0), with guests on Mo sites, 1 in 4 cells", "The cleavage of bcc Mo on (1 0 0), with Ir on Mo sites"], "definition": "The guests lie in an ordered sheet at the cut. The work of separation is the energy to part the crystal at a cut, per unit area, and so is the sum of the two new faces' energies. The rigid one moves the two sides apart with no atom relaxed, and the traction is its slope with the opening. The relaxed work's change for each guest is the guest's energy on the new face less that in the crystal, which is the segregation energy in Rice and Wang's theory of embrittlement. A negative one weakens the crystal. The number of guests is fixed, as in a fast fracture, and every cell is neutral. The relaxed work takes them from their lowest form in the crystal to their lowest on a face, and the rigid one parts the crystal as it has relaxed around them. The rigid values are those of one cut. The cut one layer further along, or one that leaves the guests on the other half, can be weaker. Other defects of the same atoms in the crystal, such as an interstitial guest beside a vacancy, weren't searched, and may be lower. The z axis is the plane's normal, so a slab's upper face is (1 0 0).", "method": "r²SCAN in VASP 6.6.1 (a patched build), on 40 sites that are 15.8 Å thick, in a cell of 6.30 × 6.30 Å, with about 12.5 Å of vacuum once they're apart. The learned potential PET-MAD ranked the plane's cuts, of which r²SCAN's lowest was taken, and searched the clean faces for a reconstruction in this cell. It then relaxed the guest from the faces' outermost Mo sites, and from each sort of Mo site in the crystal, in 22 relaxations. r²SCAN relaxed the lowest forms, and every value and structure here is DFT's. In the crystal the plane's lattice and the cell's lean were held, and its height relaxed on the coarser mesh, so the traction at no opening isn't quite zero. Moments were tried with the guest in the crystal and on a face. In the guest's relaxations, the host's own atoms were given moments only on a face whose clean form has some. Proposed forms in which a layer peels off, or a whole dense plane of a clean face slides onto other sites, were left out, since in a metastable crystal they begin another phase. The slab's middle, with 8 of its atoms, was held as in the crystal. The rest was relaxed on 18 k-points, and the energy is on 49 k-points, with Methfessel–Paxton smearing of 0.16 eV and, where its faces differ, a dipole correction. A relaxation had that only if the slab has a gap and its two vacuum levels differ by over 1 eV. The closed cell has the same points in the plane, and its cut was opened by lengthening its third vector, with fewer points along that as it opens, which can move the curve's tail by up to 3% of the work. All values are from plane waves to 600 eV and the PAW datasets Mo_sv_GW and Ir_sv_GW. Stresses were corrected for the basis's Pulay stress. Moments, parallel on each face, were tried on any d elements among the atoms that lose bonds. A magnetic state is given if it's over 4 meV lower, so where moments are just setting in, a traction can be too high by a few per cent of the peak. PBEsol, RPBE and r²SCAN+rVV10 repeated the key energies, and the traction at r²SCAN's peak, as single points on its structures, strained to their own lattices, but for r²SCAN+rVV10, which is on r²SCAN's. The other functionals had the starting moments of r²SCAN's magnetic states, and tried no others. Bader's charges are from critic2. Neighbours are listed out to 3.33 Å, or to 1.22 times the nearest one's distance if that is more, and gaps are those on the k-mesh. There is no spin–orbit coupling, zero-point motion or temperature.", "known_errors": "On the cases calculated so far, the main method missed its check against published measurements, most of them taken from abstracts or at second hand: against solutes' measured enthalpies of segregation to elements' surfaces, the sign was right in 63 of 69. The size was off by 85% (0.33 eV) at the median of 30, and typically 1.7 times the measured one, and the order was right in 87% of the pairs whose measurements differ by over 30%. In a few tests, a finer k-mesh, a thicker slab or single points in a second code, our DFT code, moved a guest's change in the relaxed work by about 0.01 eV, or under 1% of its cell's work. A harder search of 9 random cases moved none by over 0.01 eV. Those forms are included, but a face, or a guest on a site, may have a lower one too. The changes in the rigid work and the traction depend far more on the guest's form, and on how it lies to the cut: with N in AlN, two equally low forms give the first as 0.0 and −1.0 eV. ", "doubts": ["Some of these results are doubtful; see the notes after them."], "change_in_the_relaxed_work_eV_per_guest": {"r2SCAN": -1.54, "PBEsol": -1.53, "RPBE": -1.53, "r2SCAN+rVV10": -1.52}, "agreement_on_that_change": "The methods agree on the sign. They span 0.02 eV, or 1% of their mean size.", "change_in_the_relaxed_work_percent": {"r2SCAN": -9.1, "PBEsol": -8.9, "RPBE": -10.2, "r2SCAN+rVV10": -8.2}, "change_in_the_rigid_work_eV_per_guest": {"r2SCAN": -1.43, "PBEsol": -1.38, "RPBE": -1.44, "r2SCAN+rVV10": -1.4}, "change_in_the_peak_traction_percent": {"r2SCAN": -7.3, "PBEsol": -6.0, "RPBE": -7.4, "r2SCAN+rVV10": -6.9}, "agreement_on_the_traction's_change": "The methods agree on the sign. They span 1.4 percentage points, or 20% of their mean size.", "relaxed_work_of_separation_J_per_m2": {"with_guests": {"r2SCAN": 6.18, "PBEsol": 6.45, "RPBE": 5.35, "r2SCAN+rVV10": 6.87}, "clean": {"r2SCAN": 6.81, "PBEsol": 7.08, "RPBE": 5.96, "r2SCAN+rVV10": 7.48}}, "peak_traction_GPa": {"with_guests": {"r2SCAN": 39.7, "PBEsol": 39.7, "RPBE": 34.4, "r2SCAN+rVV10": 41.5}, "clean": {"r2SCAN": 42.9, "PBEsol": 42.2, "RPBE": 37.1, "r2SCAN+rVV10": 44.6}}, "cut": {"bonds_broken_in_the_cell": "16 Mo–Mo of 2.73 Å, 8 Mo–Mo of 3.15 Å", "outermost_atoms": "4 Mo on both faces", "gap_between_its_atomic_planes_ang": 1.58}, "perfect_crystal_r2SCAN": {"space_group": "Im-3m (229)", "conventional_cell_to_which_the_indices_refer": {"a_ang": 3.151}, "atoms": [{"element": "Mo", "neighbours_ang": "8 Mo at 2.729, 6 Mo at 3.151", "bader_charge_e": 0.0}]}, "guest_in_the_crystal_r2SCAN": {"distance_from_the_cut's_middle_ang": 0.79, "neighbours_ang": "8 Mo at 2.765, 2 Mo at 3.085, 4 Mo at 3.151", "bader_charge_e": -1.37, "expansion_along_the_normal_ang": -0.02, "starts_on_the_coarser_mesh": [{"start": "one of the search's", "ended": "as the one given"}], "structure": {"cell_ang": [[6.303, 0.0, 0.0], [0.0, 6.303, 0.0], [0.0, 0.0, 15.733]], "atoms_ang": ["Mo 1.550 -1.550 0.799", "Mo 3.151 -3.151 2.298", "Mo 4.726 -4.726 3.928", "Mo 6.303 -6.303 5.514", "Mo 7.879 -7.879 7.080", "Mo 9.454 -9.454 8.671", "Mo 11.029 -11.029 10.232", "Mo 12.606 -12.606 11.770", "Mo 14.156 -14.156 13.360", "Mo 1.550 1.550 0.799", "Mo 3.151 0.000 2.358", "Mo 4.726 -1.576 3.928", "Mo 6.303 -3.151 5.508", "Mo 7.879 -4.726 7.080", "Mo 9.454 -6.303 8.651", "Mo 11.029 -7.879 10.232", "Mo 12.606 -9.454 11.802", "Mo 14.156 -11.056 13.360", "Mo 15.757 -12.606 14.946", "Mo 4.753 -1.550 0.799", "Mo 6.303 -3.151 2.358", "Mo 7.879 -4.726 3.928", "Mo 9.454 -6.303 5.508", "Mo 11.029 -7.879 7.080", "Mo 12.606 -9.454 8.651", "Mo 14.182 -11.029 10.232", "Mo 15.757 -12.606 11.802", "Mo 17.358 -14.156 13.360", "Mo 18.908 -15.757 14.946", "Mo 4.753 1.550 0.799", "Mo 6.303 0.000 2.390", "Mo 7.879 -1.576 3.928", "Mo 9.454 -3.151 5.489", "Mo 11.029 -4.726 7.080", "Mo 12.606 -6.303 8.645", "Mo 14.182 -7.879 10.232", "Mo 15.757 -9.454 11.861", "Mo 17.358 -11.056 13.360", "Mo 18.908 -12.606 14.946", "Ir 15.757 -15.757 14.946"]}}, "guest_on_a_face_r2SCAN": {"face": "upper", "height_over_the_host's_outermost_atom_ang": -0.08, "neighbours_ang": "4 Mo at 2.597, 1 Mo at 2.898, 2 Mo at 3.145, 2 Mo at 3.160", "bader_charge_e": -1.15, "work_function_eV": {"upper_face": 3.91, "lower_face": 3.97}, "starts_on_the_coarser_mesh": [{"start": "one of the search's", "ended": "as the one given"}], "structure": {"cell_ang": [[6.303, 0.0, 0.0], [0.0, 6.303, 0.0], [0.0, 0.0, 26.7]], "atoms_ang": ["Mo 1.742 -1.405 6.368", "Mo 3.142 -3.161 7.795", "Mo 4.730 -4.723 9.409", "Mo 6.303 -6.302 10.965", "Mo 7.878 -7.878 12.553", "Mo 9.454 -9.454 14.128", "Mo 11.027 -11.029 15.732", "Mo 12.605 -12.606 17.237", "Mo 14.154 -14.150 18.910", "Mo 1.409 1.409 6.368", "Mo 3.161 0.009 7.795", "Mo 4.724 -1.579 9.408", "Mo 6.303 -3.150 10.962", "Mo 7.878 -4.727 12.553", "Mo 9.454 -6.303 14.128", "Mo 11.029 -7.880 15.732", "Mo 12.606 -9.453 17.268", "Mo 14.150 -11.061 18.913", "Mo 15.761 -12.599 20.257", "Mo 4.557 -1.746 6.369", "Mo 6.311 -3.142 7.795", "Mo 7.876 -4.729 9.409", "Mo 9.455 -6.302 10.962", "Mo 11.030 -7.878 12.553", "Mo 12.606 -9.454 14.128", "Mo 14.184 -11.027 15.733", "Mo 15.758 -12.605 17.268", "Mo 17.360 -14.154 18.910", "Mo 18.914 -15.753 20.257", "Mo 4.897 1.742 6.368", "Mo 6.295 -0.007 7.800", "Mo 7.882 -1.573 9.409", "Mo 9.454 -3.152 10.957", "Mo 11.030 -4.727 12.553", "Mo 12.606 -6.303 14.128", "Mo 14.182 -7.881 15.732", "Mo 15.757 -9.454 17.276", "Mo 17.363 -11.057 18.910", "Mo 18.902 -12.612 20.251", "Ir 15.755 -15.758 20.174"]}}, "clean_slab_r2SCAN": {"work_function_eV": 3.97, "largest_move_from_the_crystal's_sites_ang": 0.27, "gain_over_the_plane's_own_cell_by_reconstructing_J_per_m2": 0.15}, "rigid_opening_with_guests_r2SCAN": {"columns": ["opening_ang", "energy_J_per_m2", "traction_GPa", "largest_moment_muB"], "rows": ["0 | 0.0 | 0.3 | –", "0.25 | 0.361 | 27.0 | –", "0.45 | 1.006 | 36.4 | –", "0.65 | 1.776 | 39.7 | –", "0.9 | 2.757 | 37.6 | –", "1.4 | 4.392 | 27.3 | –", "2.2 | 5.904 | 12.2 | 0.62", "apart | 6.995 | – | 0.58"]}, "rigid_opening_clean_r2SCAN": {"columns": ["opening_ang", "energy_J_per_m2", "traction_GPa", "largest_moment_muB"], "rows": ["0 | 0.0 | -0.46 | –", "0.25 | 0.418 | 31.0 | –", "0.45 | 1.153 | 40.9 | –", "0.65 | 2.0 | 42.9 | –", "0.9 | 3.052 | 40.6 | –", "1.4 | 4.792 | 29.3 | –", "2.2 | 6.391 | 12.4 | 0.62", "apart | 7.573 | – | 0.74"]}, "notes_on_the_results": {"doubts": ["From either of two starts, a single point for PBEsol's value kept under half the moments of the state that it repeats, so it may be another magnetic state's.", "From either of two starts, a single point for RPBE's value kept under half the moments of the state that it repeats, so it may be another magnetic state's.", "r²SCAN gave the host's atoms at the faces moments of up to 0.74 μB, though the crystal isn't a magnet. It tends to overstate metals' magnetism."]}, "run_times": ["r²SCAN relaxation of the crystal, in VASP (1 atoms): 178 s on 16 vCPUs (AMD EPYC).", "a search of cuts and their faces on the learned potential PET-MAD (10 atoms): 68 s on 16 vCPUs (Intel Xeon).", "r²SCAN relaxation of a slab, in VASP (10 atoms): 504 s on 16 vCPUs (AMD EPYC).", "r²SCAN trial of moments, in VASP (10 atoms): 2,384 s on 16 vCPUs (AMD EPYC).", "r²SCAN relaxation of a slab, from a shake, in VASP (10 atoms): 1,091 s on 16 vCPUs (AMD EPYC).", "a search of faces in a wider cell on the learned potential PET-MAD (40 atoms): 252 s on 16 vCPUs (Intel Xeon).", "r²SCAN relaxation of a slab, in VASP, 3 runs (40 atoms): 1,081 to 4,915 s each on 32 vCPUs (AMD EPYC).", "r²SCAN trial of moments, in VASP, 3 runs (40 atoms): 2,990 to 6,161 s each on 32 vCPUs (AMD EPYC, Intel Xeon).", "r²SCAN relaxation of a slab, from a shake, in VASP (40 atoms): 6,433 s on 32 vCPUs (AMD EPYC).", "a search of a guest's sites on the learned potential PET-MAD (40 atoms): 83 s on 16 vCPUs (Intel Xeon).", "r²SCAN single point of the closed cell, in VASP, 3 runs (40 atoms): 1,000 to 1,833 s each on 32 vCPUs (AMD EPYC, Intel Xeon).", "r²SCAN single point of a slab, in VASP, 4 runs (40 atoms): 3,921 to 6,559 s each on 32 vCPUs (AMD EPYC, Intel Xeon).", "r²SCAN single point of a partly opened cut, in VASP, 12 runs (40 atoms): 1,356 to 9,091 s each on 32 vCPUs (AMD EPYC, Intel Xeon).", "PBEsol relaxation of the crystal, in VASP (1 atoms): 78 s on 16 vCPUs (AMD EPYC).", "PBEsol single point of the closed cell, in VASP, 2 runs (40 atoms): 855 to 893 s each on 32 vCPUs (AMD EPYC, Intel Xeon).", "PBEsol single point of a slab, in VASP, 6 runs (40 atoms): 1,813 to 7,885 s each on 32 vCPUs (AMD EPYC, Intel Xeon).", "PBEsol single point of a partly opened cut, in VASP, 2 runs (40 atoms): 907 to 1,023 s each on 32 vCPUs (AMD EPYC, Intel Xeon).", "RPBE relaxation of the crystal, in VASP (1 atoms): 36 s on 16 vCPUs (AMD EPYC).", "RPBE single point of the closed cell, in VASP, 2 runs (40 atoms): 942 to 964 s each on 32 vCPUs (AMD EPYC, Intel Xeon).", "RPBE single point of a slab, in VASP, 6 runs (40 atoms): 1,734 to 5,102 s each on 32 vCPUs (AMD EPYC, Intel Xeon).", "RPBE single point of a partly opened cut, in VASP, 2 runs (40 atoms): 847 to 896 s each on 32 vCPUs (AMD EPYC).", "r²SCAN+rVV10 single point of the closed cell, in VASP, 2 runs (40 atoms): 1,224 to 1,809 s each on 32 vCPUs (AMD EPYC).", "r²SCAN+rVV10 single point of a slab, in VASP, 4 runs (40 atoms): 1,966 to 6,557 s each on 32 vCPUs (AMD EPYC).", "r²SCAN+rVV10 single point of a partly opened cut, in VASP, 2 runs (40 atoms): 1,489 to 1,623 s each on 32 vCPUs (AMD EPYC).", "r²SCAN relaxation of the crystal with its guest, in VASP (40 atoms): 3,178 s on 32 vCPUs (AMD EPYC)."]}